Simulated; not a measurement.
{"property": "nucleation of a metal on a surface: a small cluster, flat against heaped", "metal": "Au", "atoms": 2, "substrate": "Rh(111)", "series": ["Au clusters on Rh(111), by the number of atoms", "Clusters of 2 atoms on Rh(111), by the metal", "Clusters of 2 Au atoms, by the substrate"], "slab": "The slab was cut from the bulk crystal, and its lowest 32 atoms are held. Its cell has 64 atoms.", "method": "Plane-wave PAW DFT, with a dipole correction, a 3×3 k-mesh and 0.15 eV of Gaussian smearing, from which the energies are extrapolated to none. PBEsol (cutoff 420 eV) chose the structures. r²SCAN+rVV10 (450 eV) and RPBE (420 eV) relaxed those again wherever they give a value, with no wider search. Each of these has its own lattice constant. In the DFT code each final energy had a search for lower electronic states with collinear spins, which doesn't try every magnetic order. There is no spin–orbit, zero-point or thermal term, and no vibrations were calculated. The free atom is in each method's lowest state, which needn't be the real atom's.", "search": "The learned potentials PET-MAD-S v1.6.0 and PET-OMat-S v1.0.0 (with D3) relaxed 200 random, grown and altered starts, and any that split or came within 4.3 Å of its periodic image was dropped. PBEsol at 420 eV on a 2×2 k-mesh shifted off Γ began to relax 11 of their low structures, and went on with 5, of which 3 had the full settings. A potential also chose some of the relaxations' steps, but every structure here ends on DFT's own forces (at most 0.06 eV/Å, or 0.08 in the other relaxed methods).", "definitions": "A cluster is heaped if an atom sits on top of others, or stands over 1.2 Å above one and clearly further from the slab, so an upright one counts. Any other is called flat, and can be tilted, puckered or even three-dimensional. Either may be a saddle. One under which a bond of the slab has parted counts apart, as reacted. Reactions, alloying and defects weren't searched for. But for their difference, the energies are of the lower of flat and heaped, and a positive binding is a gain.", "known_errors": "This method missed our own marks against measurements. In r²SCAN+rVV10, dimers' binding on metals had a median error of 47% (0.09 eV; always guessing the measured median gives 34%), too strong in 6 of 14, with the right sign in 10 of 11 changes over 0.1 eV. Lone atoms' binding, nearly all on metals, had a median error of 26% (0.53 eV; always guessing the measured median gives 15%), too strong in 21 of 26, with the right sign in 48 of 62 changes over 0.1 eV. Whether the flat cluster of six is the lower gave the observed wetting in 50 of 59 pairs, and wrongly said 'wets' in 9 and 'does not wet' in 0, while guessing that metals alone are wetted gets 50. No nitride, silica or passivated face was among these. A search of twice the effort from another seed, on 25 random pairs of this sort, ended over 0.1 eV lower for 8 of 129 structures and as much higher for 1 (by at most 1.2 eV, or 11% of that one's binding against free atoms). It found 6 forms that the first hadn't, and missed 3. With a denser mesh (and a metal one layer thicker) or a wider sheet, the binding per atom of 12 clusters of four against free atoms moved by at most 0.09 eV (2%). Heaped less flat moved by at most 0.11 eV (10% of its mean size), but for one case whose new search missed the lowest heap, by 2.0 eV.", "doubts": ["Some of these results are doubtful; see the notes after them."], "energies_eV": {"heaped less flat, for the whole cluster (positive if flat is lower)": {"PBEsol": 1.61, "r²SCAN+rVV10": 1.72, "RPBE": 1.04}, "binding per atom, against lone adatoms": {"PBEsol": 0.1, "r²SCAN+rVV10": 0.09, "RPBE": 0.03}, "binding of the last atom, against a lone adatom": {"PBEsol": 0.21, "r²SCAN+rVV10": 0.18, "RPBE": 0.07}, "energy per atom over the bulk metal": {"PBEsol": 0.25, "r²SCAN+rVV10": 0.26, "RPBE": -0.02}, "binding per atom, against free atoms": {"PBEsol": 3.48, "r²SCAN+rVV10": 3.56, "RPBE": 2.48}}, "agreement_on_the_sign": {"heaped less flat, for the whole cluster (positive if flat is lower)": "all 3 methods agree", "binding per atom, against lone adatoms": "too close to tell, as a value is within 0.04 eV of zero"}, "structures_in_PBEsol": {"surface_cell_ang": [[10.69, 0.0], [5.35, 9.26]], "flat": {"shape": "a line", "raised_atoms": 0, "distances_between_neighbours_ang": [2.74], "each_atom's_nearest_in_the_slab_ang": ["Rh 2.65, Rh 2.67, Rh 2.70", "Rh 2.65, Rh 2.67, Rh 2.70"], "heights_over_the_clean_slab's_highest_atom_but_H_ang": [2.17, 2.17], "largest_move_of_a_slab_atom_but_H_ang": 0.05, "bader_charge_e": -0.27, "atoms'_Hirshfeld_moments_muB": [0.0, 0.0], "moment_of_the_cell_muB": 0.0, "work_function_eV": 4.95, "binding_within_the_cluster_lifted_off_and_frozen_eV": 2.32, "binding_of_that_frozen_cluster_to_the_slab_eV": 4.64, "distance_to_its_periodic_image_ang": 8.0, "atoms_from_its_middle_ang": ["Au -0.69 -1.19 0.00", "Au 0.69 1.19 0.00"], "nearest_slab_atoms_ang": ["Rh 2.01 0.40 -2.16", "Rh 0.66 -1.94 -2.16", "Rh 0.64 2.76 -2.15", "Rh -2.07 -1.94 -2.15", "Rh -0.74 0.42 -2.16"]}, "heaped": {"shape": "a line", "raised_atoms": 1, "distances_between_neighbours_ang": [2.49], "each_atom's_nearest_in_the_slab_ang": ["Rh 4.87", "Rh 2.65, Rh 2.65, Rh 2.65"], "heights_over_the_clean_slab's_highest_atom_but_H_ang": [4.64, 2.15], "largest_move_of_a_slab_atom_but_H_ang": 0.02, "bader_charge_e": -0.25, "atoms'_Hirshfeld_moments_muB": [0.0, 0.0], "moment_of_the_cell_muB": 0.0, "work_function_eV": 5.54, "binding_within_the_cluster_lifted_off_and_frozen_eV": 2.61, "binding_of_that_frozen_cluster_to_the_slab_eV": 2.74, "distance_to_its_periodic_image_ang": 10.7, "atoms_from_its_middle_ang": ["Au 0.01 -0.06 1.25", "Au -0.01 0.06 -1.25"], "nearest_slab_atoms_ang": ["Rh 1.34 -0.71 -3.39", "Rh -1.37 -0.71 -3.39", "Rh -0.01 1.63 -3.39"]}}, "lone_adatom": {"binding_against_the_free_atom_eV": {"PBEsol": 3.37, "r²SCAN+rVV10": 3.47, "RPBE": 2.45}, "in_PBEsol": {"each_atom's_nearest_in_the_slab_ang": ["Rh 2.64, Rh 2.64, Rh 2.64"], "heights_over_the_clean_slab's_highest_atom_but_H_ang": [2.13], "largest_move_of_a_slab_atom_but_H_ang": 0.04, "bader_charge_e": -0.15, "atoms'_Hirshfeld_moments_muB": [0.0], "moment_of_the_cell_muB": 0.0, "work_function_eV": 5.03}}, "free_atom's_unpaired_electrons": {"PBEsol": 1.0, "r²SCAN+rVV10": 1.0, "RPBE": 1.0}, "bulk_metal_cohesive_energy_eV": {"PBEsol": 3.73, "r²SCAN+rVV10": 3.82, "RPBE": 2.46}, "clean_slab_in_PBEsol": {"work_function_eV": 5.29}, "notes_on_the_results": {"doubts": ["The clean slab is magnetic in r²SCAN+rVV10, which may be an artefact, and the energies there include whatever of that magnetism the metal quenches."]}, "run_times": ["search for a cluster's structures on the learned potential PET-MAD-S v1.6.0, 2 runs (65 to 66 atoms): 129 to 275 s each on 8 vCPUs (AMD EPYC, Intel Xeon).", "search for a cluster's structures on the learned potential PET-OMat-S v1.0.0, 2 runs (65 to 66 atoms): 66 to 171 s each on 8 vCPUs (AMD EPYC).", "PBEsol points of a first look at a cluster (first steps chosen on PET-MAD-S v1.6.0, corrected to them), in the DFT code, 5 runs (65 to 66 atoms): 54 to 275 s each on 8 vCPUs (AMD EPYC 9755, Intel Xeon).", "PBEsol points of a first look at a cluster (first steps chosen on PET-OMat-S v1.0.0, corrected to them), in the DFT code, 8 runs (66 atoms): 58 to 217 s each on 8 vCPUs (AMD EPYC, AMD EPYC 9755, Intel Xeon).", "PBEsol points that relax a cluster, with the search for lower states (first steps chosen on PET-OMat-S v1.0.0, corrected to them), in the DFT code, 3 runs (66 atoms): 198 to 827 s each on 16 vCPUs (AMD EPYC, Intel Xeon).", "r²SCAN+rVV10 points that relax a cluster, with the search for lower states (first steps chosen on PET-OMat-S v1.0.0, corrected to them), in the DFT code, 2 runs (66 atoms): 466 to 467 s each on 16 vCPUs (AMD EPYC).", "RPBE points that relax a cluster, with the search for lower states (first steps chosen on PET-OMat-S v1.0.0, corrected to them), in the DFT code, 2 runs (66 atoms): 384 to 470 s each on 16 vCPUs (AMD EPYC).", "PBEsol single points of a cluster lifted off its slab, with the search for lower states, in the DFT code, 2 runs (2 atoms): 10 to 16 s each on 8 vCPUs (AMD EPYC, Intel Xeon).", "r²SCAN+rVV10 relaxation of a bulk metal in the DFT code, 2 runs (1 atoms): 8 to 9 s each on 8 vCPUs (AMD EPYC).", "r²SCAN+rVV10 relaxation of a clean slab (64 atoms): 2,355 s on 16 vCPUs (Intel Xeon).", "PBEsol relaxation of a bulk metal in the DFT code, 2 runs (1 atoms): 7 to 8 s each on 8 vCPUs (AMD EPYC).", "PBEsol relaxation of a clean slab, 2 runs (64 atoms): 54 to 600 s each on 16 vCPUs (AMD EPYC, Intel Xeon).", "test of whether clusters break a slab's bonds, on the learned potential PET-MAD-S v1.6.0 (68 atoms): 69 s on 4 vCPUs (Intel Xeon).", "test of whether clusters break a slab's bonds, on the learned potential PET-OMat-S v1.0.0 (68 atoms): 43 s on 4 vCPUs (AMD EPYC).", "PBEsol points that relax a cluster, with the search for lower states (first steps chosen on PET-MAD-S v1.6.0, corrected to them), in the DFT code, 2 runs (65 atoms): 222 to 376 s each on 16 vCPUs (AMD EPYC, Intel Xeon 6975P-C).", "r²SCAN+rVV10 points that relax a cluster, with the search for lower states (first steps chosen on PET-MAD-S v1.6.0, corrected to them), in the DFT code (65 atoms): 755 s on 16 vCPUs (AMD EPYC).", "RPBE relaxation of a bulk metal in the DFT code, 2 runs (1 atoms): 7 to 8 s each on 8 vCPUs (AMD EPYC).", "RPBE relaxation of a clean slab, 2 runs (64 atoms): 99 to 563 s each on 16 vCPUs (Intel Xeon).", "RPBE points that relax a cluster, with the search for lower states (first steps chosen on PET-MAD-S v1.6.0, corrected to them), in the DFT code (65 atoms): 463 s on 16 vCPUs (AMD EPYC).", "PBEsol single point of a clean slab, with the search for lower states, in the DFT code (64 atoms): 215 s on 16 vCPUs (AMD EPYC).", "PBEsol states of a free atom in the DFT code (1 atoms): 10 s on 8 vCPUs (AMD EPYC).", "r²SCAN+rVV10 single point of a clean slab, with the search for lower states, in the DFT code (64 atoms): 660 s on 16 vCPUs (Intel Xeon).", "r²SCAN+rVV10 states of a free atom in the DFT code (1 atoms): 21 s on 8 vCPUs (AMD EPYC).", "RPBE single point of a clean slab, with the search for lower states, in the DFT code (64 atoms): 934 s on 16 vCPUs (Intel Xeon).", "RPBE states of a free atom in the DFT code (1 atoms): 9 s on 8 vCPUs (AMD EPYC)."]}